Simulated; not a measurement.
{"material": "Fm-3m LaN(100) on Fm-3m PbSe(100)", "family": "junctions of semiconductors and insulators", "design": {"substrate": "PbSe", "film": "LaN", "fit": 1}, "method": "One abrupt interface between two stoichiometric slabs in vacuum, at 0 K, with the film strained to the substrate. Indices are on the axes of each space group's standard setting. Each crystal was relaxed beforehand in r²SCAN+rVV10 in VASP. The learned potential PET-MAD ranked its faces and endings, and with D3 chose the arrangement, and but for magnetic metals and some other magnets set the film's thinning and inner displacements and each slab's far face, which DFT holds as they are. r²SCAN+rVV10 in our DFT code (PAW, 480 eV, dipole correction) relaxed up to 6 Å on each side of the interface, and the same atoms of each slab alone, for up to three pairs of endings. The values are those of the pair with the highest work of separation less the cost of its two cuts, which is the potential's less what the bare slabs gain in DFT. Band edges are those of the unstrained bulk crystals in HSE06, plus any spin–orbit shift, lined up by the atoms' potentials in each slab's middle, and followed to the interface along any field there. The spin–orbit shifts of PbSe and LaN are HSE06's own, on that build. They're how far the whole zone's edges move, against the mean potential, when the coupling is turned on.", "check_against_measurements": {"summary": "The valence offsets were compared with published measurements on 103 pairs, whatever face was measured, and the conduction offsets on 40, many of them derived from measured gaps. They were 0.91 and 0.93 eV off (root mean square). Half of the valence offsets were within 0.38 eV, but 19 missed by over 1 eV, and the worst by 3.9 eV. Sorted afterwards, those with a face that is said to be made neutral by a partly filled plane, or with a warning of a field, did no better than predicting no change, and those with a gap of over 6 eV were about 1.2 eV off. The work and the dipole are unchecked. About a fifth of the library was added after this comparison: most of its magnets, ordered alloys and semimetals, every crystal of over 24 atoms, and those with Pr, Nd or a noble gas.", "properties": {"valence offset": {"bar": "missed, with a mean error in a change of 0.92 eV, against a bar of 0.35 and 1.76 for predicting no change", "least_change_taken_as_resolved": "0.95 eV"}, "conduction offset": {"bar": "missed, with a mean error in a change of 0.70 eV, against a bar of 0.35 and 1.42 for predicting no change", "least_change_taken_as_resolved": "0.95 eV"}}}, "known_limit": "Our DFT code often warns that a k-mesh, which is shifted off Γ, lacks the crystal's symmetry. For 107 bulk crystals with that warning, the HSE06 gaps were within 0.1 eV of VASP's. Its effect on the slabs is untested.", "warnings": ["Nothing tests how far the two crystals would react in time, or whether this interface could be grown. Other faces, endings or oxygen contents can give very different values."], "caution": "Some of these results are doubtful; see the notes after them.", "substrate": {"formula": "PbSe", "space_group": "Fm-3m", "lattice_lengths_A": [6.145, 6.145, 6.145], "face": "(100)", "cells_in_the_ending": 1, "outer_planes_before_relaxing": "PbSe, PbSe at 3.1 Å", "on_the_relaxed_bare_face": "each element's outermost atom lies at a depth of 0.0 Å for Se and 0.0 Å for Pb", "hse06_gap_eV": 0.15, "r2scan_rvv10_gap_without_spin_orbit_coupling_eV": 0.57, "spin_orbit_coupling_included": true, "bare_ionisation_energy_eV": 4.46, "bare_electron_affinity_eV": 4.3}, "film": {"formula": "LaN", "space_group": "Fm-3m", "lattice_lengths_A": [5.29, 5.29, 5.29], "face": "(100)", "cells_in_the_ending": 1, "outer_planes_before_relaxing": "LaN, LaN at 2.6 Å", "on_the_relaxed_bare_face": "each element's outermost atom lies at a depth of 0.0 Å for La and 0.1 Å for N", "note": "The lattice lengths are the unstrained crystal's, and the bare levels the strained film's.", "hse06_gap_eV": 0.61, "r2scan_rvv10_gap_without_spin_orbit_coupling_eV": 0.13, "spin_orbit_coupling_included": true, "bare_ionisation_energy_eV": 3.58, "bare_electron_affinity_eV": 2.97}, "fit": "5 cells of LaN(100) on 4 of PbSe(100), with [031] along [011], in 75.5 Å² and 154 atoms; the film is strained by +3.9% and +3.9% in the plane and −2.0% along its normal", "values": {"valence_offset_eV": -0.55, "conduction_offset_eV": -0.09, "work_of_separation_J_per_m2": 0.74, "shortest_distance_across_A": 2.48, "interface_dipole_eV": -1.42, "alignment": "between types I and II, as the two conduction edges are nearly level"}, "standard_errors": {"valence_offset_eV": 0.2, "conduction_offset_eV": 0.2, "interface_dipole_eV": 0.2}, "definitions": {"valence_offset_eV": "The film's valence edge less the substrate's.", "conduction_offset_eV": "The film's conduction edge less the substrate's.", "work_of_separation_J_per_m2": "The energy to part the interface into two relaxed slabs, with the film still strained.", "shortest_distance_across_A": "The shortest distance between an atom of the substrate and one of the film.", "interface_dipole_eV": "How far joining raises the film's levels against the substrate's, from where a common vacuum level puts them.", "standard_errors": "Rough allowances for tied endings, a field in a slab, charge in r²SCAN's bands or a semimetal's gap on the k-mesh. They aren't statistical, and leave out the method's own error."}, "search": ["the learned potential PET-MAD, with D3's dispersion, relaxed 32 placings, and has a work of separation of 0.86 J/m² for this one", "PbSe ends, before relaxing and in one cell of its face, in PbSe, PbSe at 3.1 Å", "LaN ends, before relaxing and in one cell of its face, in LaN, LaN at 2.6 Å"], "other_endings": [], "bonding": "shortest distance across 2.48 Å (N–Pb, the film's atom first); contacts within 1.17 times their covalent radii and 0.7 Å of both atoms' shortest: N–Pb 2.6 per nm² at 2.48–2.53 Å, La–Se 6.6 per nm² at 3.14–3.51 Å, La–Pb 2.6 per nm² at 3.46–3.47 Å", "structure": {"cell_A": [[8.69, 0.0, 0.0], [0.0, 8.69, 0.0], [0.0, 0.0, 60.48]], "symbols": "Pb Se Pb Se Pb Se Pb Se Pb Se Pb Se Pb Se Pb Se Pb Se Pb Se Pb Se Pb Se Pb Se Pb Se Pb Se Pb Se Pb Se Pb Se Pb Se Pb Se Pb Se Pb Se Pb Se Pb Se Pb Se Pb Se Pb Se Pb Se Pb Se Pb Se Pb Se Pb Se La N La N La N La N La N La N La N La N La N La N La N La N La N La N La N La N La N La N La N La N La N La N La N La N La N La N La N La N La N La N La N La N La N La N La N La N La N La N La N La N La N La N La N La N La N", "substrate_atoms": 64, "positions_from_the_learned_potential_A": [[2.17, 2.17, 7.85], [8.69, 8.68, 7.83], [8.69, 8.69, 10.72], [2.17, 2.17, 10.73], [2.17, 2.17, 13.93], [0.0, 0.0, 13.93], [0.0, 0.0, 17.0], [2.17, 2.17, 17.0], [2.17, 2.17, 20.08], [0.0, 0.0, 20.08], [0.0, 0.0, 23.15], [2.17, 2.17, 23.15], [2.27, 2.14, 26.29], [8.67, 0.02, 26.28], [8.66, 8.63, 29.08], [2.15, 2.06, 29.37], [2.17, 6.52, 7.85], [8.69, 4.34, 7.83], [8.69, 4.34, 10.72], [2.17, 6.51, 10.73], [2.17, 6.52, 13.93], [0.0, 4.35, 13.93], [0.0, 4.35, 17.0], [2.17, 6.52, 17.0], [2.17, 6.52, 20.08], [0.0, 4.35, 20.08], [0.0, 4.35, 23.15], [2.17, 6.52, 23.15], [2.25, 6.52, 26.2], [0.01, 4.3, 26.29], [0.15, 4.26, 29.08], [2.09, 6.51, 29.19], [6.51, 2.17, 7.85], [4.34, 8.68, 7.83], [4.34, 8.69, 10.72], [6.51, 2.17, 10.73], [6.52, 2.17, 13.93], [4.35, 0.0, 13.93], [4.35, 0.0, 17.0], [6.52, 2.17, 17.0], [6.52, 2.17, 20.08], [4.35, 0.0, 20.08], [4.35, 0.0, 23.15], [6.52, 2.17, 23.15], [6.39, 2.21, 26.4], [4.35, 8.66, 26.21], [4.02, 8.64, 29.74], [6.44, 2.25, 29.37], [6.51, 6.52, 7.85], [4.34, 4.34, 7.83], [4.34, 4.34, 10.72], [6.51, 6.51, 10.73], [6.52, 6.52, 13.93], [4.35, 4.35, 13.93], [4.35, 4.35, 17.0], [6.52, 6.52, 17.0], [6.52, 6.52, 20.08], [4.35, 4.35, 20.08], [4.35, 4.35, 23.15], [6.52, 6.52, 23.15], [6.44, 6.51, 26.25], [4.33, 4.36, 26.23], [4.69, 4.59, 29.76], [6.66, 6.48, 29.31], [4.23, 2.45, 52.65], [3.36, 8.52, 52.58], [3.36, 8.54, 50.2], [4.22, 2.45, 50.28], [4.23, 2.46, 47.66], [3.36, 8.54, 47.66], [3.36, 8.54, 45.07], [4.23, 2.46, 45.07], [4.23, 2.46, 42.48], [3.36, 8.54, 42.48], [3.36, 8.54, 39.88], [4.23, 2.46, 39.88], [4.23, 2.46, 37.29], [3.36, 8.54, 37.29], [3.36, 8.48, 34.73], [4.22, 2.5, 34.71], [4.01, 2.51, 32.28], [3.73, 8.68, 32.18], [5.97, 7.67, 52.65], [5.1, 5.05, 52.58], [5.1, 5.06, 50.2], [5.96, 7.67, 50.28], [5.97, 7.67, 47.66], [5.1, 5.06, 47.66], [5.1, 5.06, 45.07], [5.97, 7.67, 45.07], [5.97, 7.67, 42.48], [5.1, 5.06, 42.48], [5.1, 5.06, 39.88], [5.97, 7.67, 39.88], [5.97, 7.67, 37.29], [5.1, 5.06, 37.29], [5.06, 5.08, 34.7], [6.02, 7.64, 34.69], [6.21, 7.83, 32.26], [5.14, 4.73, 32.21], [0.75, 0.72, 52.65], [8.58, 6.78, 52.58], [8.58, 6.8, 50.2], [0.74, 0.72, 50.28], [0.75, 0.72, 47.66], [8.57, 6.8, 47.66], [8.57, 6.8, 45.07], [0.75, 0.72, 45.07], [0.75, 0.72, 42.48], [8.57, 6.8, 42.48], [8.57, 6.8, 39.88], [0.75, 0.72, 39.88], [0.75, 0.72, 37.29], [8.57, 6.8, 37.29], [8.54, 6.75, 34.8], [0.97, 0.76, 34.78], [0.76, 0.73, 32.32], [0.04, 7.1, 32.45], [2.49, 5.93, 52.65], [1.63, 3.31, 52.58], [1.63, 3.32, 50.2], [2.48, 5.93, 50.28], [2.49, 5.93, 47.66], [1.62, 3.32, 47.66], [1.62, 3.32, 45.07], [2.49, 5.93, 45.07], [2.49, 5.93, 42.48], [1.62, 3.32, 42.48], [1.62, 3.32, 39.88], [2.49, 5.93, 39.88], [2.49, 5.93, 37.29], [1.62, 3.32, 37.29], [1.58, 3.27, 34.81], [2.55, 6.02, 34.73], [2.24, 5.9, 32.26], [1.56, 3.62, 32.45], [7.7, 4.19, 52.65], [6.84, 1.57, 52.58], [6.84, 1.59, 50.2], [7.7, 4.19, 50.28], [7.7, 4.19, 47.66], [6.84, 1.59, 47.66], [6.84, 1.59, 45.07], [7.7, 4.19, 45.07], [7.7, 4.19, 42.48], [6.84, 1.59, 42.48], [6.84, 1.59, 39.88], [7.7, 4.19, 39.88], [7.7, 4.19, 37.29], [6.84, 1.59, 37.29], [6.72, 1.62, 34.82], [7.63, 4.18, 34.7], [7.62, 3.95, 32.27], [7.19, 1.47, 32.52]], "relaxed_positions_A": [[2.17, 2.17, 7.85], [8.69, 8.68, 7.83], [8.69, 8.69, 10.72], [2.17, 2.17, 10.73], [2.17, 2.17, 13.93], [0.0, 0.0, 13.93], [0.0, 0.0, 17.0], [2.17, 2.17, 17.0], [2.17, 2.17, 20.08], [0.0, 0.0, 20.08], [0.0, 0.0, 23.15], [2.17, 2.17, 23.15], [2.27, 2.15, 26.26], [8.67, 0.01, 26.22], [8.68, 8.66, 29.02], [2.11, 2.06, 29.38], [2.17, 6.52, 7.85], [8.69, 4.34, 7.83], [8.69, 4.34, 10.72], [2.17, 6.51, 10.73], [2.17, 6.52, 13.93], [0.0, 4.35, 13.93], [0.0, 4.35, 17.0], [2.17, 6.52, 17.0], [2.17, 6.52, 20.08], [0.0, 4.35, 20.08], [0.0, 4.35, 23.15], [2.17, 6.52, 23.15], [2.26, 6.53, 26.17], [0.02, 4.32, 26.24], [0.13, 4.31, 29.02], [2.1, 6.57, 29.17], [6.51, 2.17, 7.85], [4.34, 8.68, 7.83], [4.34, 8.69, 10.72], [6.51, 2.17, 10.73], [6.52, 2.17, 13.93], [4.35, 0.0, 13.93], [4.35, 0.0, 17.0], [6.52, 2.17, 17.0], [6.52, 2.17, 20.08], [4.35, 0.0, 20.08], [4.35, 0.0, 23.15], [6.52, 2.17, 23.15], [6.4, 2.21, 26.35], [4.35, 8.68, 26.2], [4.02, 8.66, 29.73], [6.47, 2.29, 29.36], [6.51, 6.52, 7.85], [4.34, 4.34, 7.83], [4.34, 4.34, 10.72], [6.51, 6.51, 10.73], [6.52, 6.52, 13.93], [4.35, 4.35, 13.93], [4.35, 4.35, 17.0], [6.52, 6.52, 17.0], [6.52, 6.52, 20.08], [4.35, 4.35, 20.08], [4.35, 4.35, 23.15], [6.52, 6.52, 23.15], [6.43, 6.52, 26.22], [4.33, 4.36, 26.22], [4.7, 4.58, 29.75], [6.64, 6.48, 29.31], [4.21, 2.45, 52.73], [3.35, 8.52, 52.65], [3.35, 8.54, 50.28], [4.21, 2.45, 50.36], [4.21, 2.45, 47.73], [3.34, 8.54, 47.73], [3.34, 8.54, 45.14], [4.21, 2.45, 45.14], [4.21, 2.45, 42.55], [3.34, 8.54, 42.55], [3.34, 8.54, 39.96], [4.21, 2.45, 39.96], [4.21, 2.45, 37.37], [3.34, 8.54, 37.37], [3.31, 8.47, 34.74], [4.22, 2.5, 34.71], [3.98, 2.52, 32.28], [3.76, 8.63, 32.2], [5.95, 7.67, 52.73], [5.09, 5.04, 52.65], [5.09, 5.06, 50.28], [5.94, 7.67, 50.36], [5.95, 7.67, 47.73], [5.08, 5.06, 47.73], [5.08, 5.06, 45.14], [5.95, 7.67, 45.14], [5.95, 7.67, 42.55], [5.08, 5.06, 42.55], [5.08, 5.06, 39.96], [5.95, 7.67, 39.96], [5.95, 7.67, 37.37], [5.08, 5.06, 37.37], [5.04, 5.08, 34.7], [6.07, 7.62, 34.71], [6.2, 7.83, 32.25], [5.17, 4.71, 32.24], [0.74, 0.71, 52.73], [8.56, 6.78, 52.65], [8.56, 6.8, 50.28], [0.73, 0.71, 50.36], [0.74, 0.72, 47.73], [8.56, 6.8, 47.73], [8.56, 6.8, 45.14], [0.74, 0.72, 45.14], [0.74, 0.72, 42.55], [8.56, 6.8, 42.55], [8.56, 6.8, 39.96], [0.74, 0.72, 39.96], [0.74, 0.72, 37.37], [8.56, 6.8, 37.37], [8.52, 6.74, 34.81], [0.98, 0.76, 34.8], [0.75, 0.72, 32.32], [0.08, 7.12, 32.49], [2.48, 5.93, 52.73], [1.61, 3.31, 52.65], [1.61, 3.32, 50.28], [2.47, 5.93, 50.36], [2.48, 5.93, 47.73], [1.61, 3.32, 47.73], [1.61, 3.32, 45.14], [2.48, 5.93, 45.14], [2.48, 5.93, 42.55], [1.61, 3.32, 42.55], [1.61, 3.32, 39.96], [2.48, 5.93, 39.96], [2.48, 5.93, 37.37], [1.61, 3.32, 37.37], [1.55, 3.27, 34.83], [2.59, 6.04, 34.78], [2.24, 5.92, 32.24], [1.63, 3.64, 32.5], [7.69, 4.19, 52.73], [6.83, 1.57, 52.65], [6.83, 1.58, 50.28], [7.68, 4.19, 50.36], [7.69, 4.19, 47.73], [6.82, 1.58, 47.73], [6.82, 1.58, 45.14], [7.69, 4.19, 45.14], [7.69, 4.19, 42.55], [6.82, 1.58, 42.55], [6.82, 1.58, 39.96], [7.69, 4.19, 39.96], [7.69, 4.19, 37.37], [6.82, 1.58, 37.37], [6.69, 1.62, 34.84], [7.62, 4.15, 34.72], [7.59, 3.92, 32.24], [7.21, 1.48, 32.56]], "largest_force_eV_per_A": 0.04}, "notes_on_the_results": {"warnings": ["Spin–orbit coupling may close or invert PbSe's gap, so its edges may be out by a few tenths of an eV.", "In r²SCAN's narrower gaps the two crystals' bands overlap, so charge that passes between them may make the offsets too small.", "The comparison with measurements had no search of the whole zone, and took every spin–orbit shift from r²SCAN, so it doesn't test how the edges of PbSe and LaN are found here."]}, "run_times": ["structure search with the learned potential PET-MAD and D3 (154 atoms): 177 s on 16 vCPUs (AMD EPYC).", "r²SCAN+rVV10 potentials and edges of a bulk crystal in our DFT code, 2 runs (2 atoms): 3 to 4 s each on 16 vCPUs (AMD EPYC).", "HSE06 band edges of a bulk crystal in our DFT code, 2 runs (2 atoms): 4 to 6 s each on 16 vCPUs (AMD EPYC).", "r²SCAN+rVV10 relaxation of a slab in our DFT code, 3 runs (64 to 154 atoms): 78 to 1,764 s each on 16 vCPUs (Intel Xeon).", "r²SCAN+rVV10 single point of a slab in our DFT code (154 atoms): 453 s on 60 vCPUs (Intel Xeon).", "r²SCAN+rVV10 single point of a slab in our DFT code, 2 runs (64 to 90 atoms): 47 to 218 s each on 16 vCPUs (AMD EPYC, Intel Xeon).", "HSE06 band edges of PbSe, at listed points and over the zone, in our DFT code (2 atoms): 9 s on 16 vCPUs (Intel Xeon).", "HSE06 band edges of PbSe over the zone, without and with spin–orbit coupling, each started from r²SCAN, in our DFT code (2 atoms): 41 s on 16 vCPUs (Intel Xeon).", "HSE06 band edges of LaN, at listed points and over the zone, in our DFT code (2 atoms): 12 s on 16 vCPUs (Intel Xeon).", "HSE06 band edges of LaN over the zone, without and with spin–orbit coupling, each started from r²SCAN, in our DFT code (2 atoms): 69 s on 16 vCPUs (Intel Xeon)."]}